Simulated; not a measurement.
{"formula": "Ba3Ru2TaO9", "space_group": "P6_3/mmc", "property": "phonon spectrum", "method": {"name": "harmonic phonons by finite displacements in r²SCAN", "program": "Our DFT code for the forces and phonopy 4.13 for the interpolation, with our own scripts for the force constants and sums", "known_error": "In our tests of r²SCAN, 11 of 136 crystals with a measured structure had an imaginary mode, and in 7 crystals whose lowest mode was at 20i to 73i cm⁻¹, VASP's lay within 9 cm⁻¹ of it."}, "notes": ["The force constants are from frozen waves at 4 distinct wavevectors, on a superlattice that is at least 11 Å across. The softest waves were calculated again with more k-points.", "The electrons are smeared by 0.15 eV, which weakens any anomaly that comes from the Fermi surface.", "The zone's boundary is listed only where a wave doubles the cell.", "The k-points can move a metal's low modes far: in our tests a denser mesh raised one by half in one metal, and made a large imaginary one real in another.", "The spectrum is that of this magnetic state, and weak moments that the real metal lacks could hide an instability.", "The dispersion's lines are in the reciprocal axes of the conventional cell, and run from Γ up to the wave that doubles the primitive cell. A point with * is interpolated, which is least sure for the lowest branches, and can make a real mode imaginary.", "A negative frequency is an imaginary one.", "The values leave out spin–orbit coupling.", "The remaining notes are on the crystal's structure and ground state.", "Without a U, r²SCAN can turn an insulating oxide or halide with moments into a metal.", "r²SCAN can give a metal moments that are too large, or that the real one lacks, and can choose the wrong order."], "caution": "Some of these results are doubtful; see the notes after them.", "structure": {"cell": {"a": 5.753, "c": 14.173}, "sites": [["Ba", "2b", 0, 0, 0.25], ["Ba", "4f", "1/3", "2/3", 0.0945], ["Ru", "4f", "1/3", "2/3", 0.6636], ["Ta", "2a", 0, 0, 0], ["O", "6h", 0.5084, 0.0168, 0.25], ["O", "12k", 0.1639, 0.3278, 0.5802]], "relaxed_in": "r²SCAN", "starting_structure": "a guess, made by putting other elements into another crystal's structure, and relaxing or resizing it with learned potentials"}, "values": {"has_imaginary_modes": true, "most_imaginary_frequency_cm-1": -61, "most_imaginary_at": "L", "highest_frequency_cm-1": 799, "optical_frequencies_at_gamma_cm-1": [63, 63, 73, 73, 89, 92, 95, 101, 101, 102, 102, 104, 115, 115, 119, 119, 128, 128, 130, 130, 136, 136, 145, 151, 154, 154, 165, 165, 166, 186, 186, 208, 212, 220, 241, 241, 252, 252, 257, 257, 264, 264, 268, 268, 277, 277, 289, 306, 325, 325, 328, 328, 332, 333, 333, 334, 376, 394, 394, 395, 395, 399, 427, 429, 429, 429, 430, 430, 435, 533, 533, 533, 549, 549, 550, 563, 563, 566, 566, 597, 597, 606, 606, 645, 649, 797, 799], "frequencies_at_zone_boundary_cm-1": {"L": [-61, -61, 78, 78, 81, 81, 93, 93, 93, 93, 96, 96, 100, 100, 105, 105, 117, 117, 122, 122, 128, 128, 130, 130, 151, 151, 159, 159, 173, 173, 175, 175, 187, 187, 206, 206, 216, 216, 238, 238, 256, 256, 261, 261, 264, 264, 290, 290, 305, 305, 330, 330, 330, 330, 341, 341, 356, 356, 374, 374, 377, 377, 390, 390, 414, 414, 426, 426, 430, 430, 447, 447, 530, 530, 538, 538, 542, 542, 551, 551, 561, 561, 594, 594, 606, 606, 630, 630, 784, 784], "M": [-59, -59, 78, 80, 80, 82, 88, 91, 96, 96, 97, 98, 99, 101, 105, 106, 118, 118, 119, 124, 124, 128, 130, 136, 143, 157, 162, 162, 163, 167, 172, 184, 186, 195, 201, 209, 219, 221, 225, 243, 245, 251, 264, 270, 272, 274, 277, 289, 295, 309, 316, 330, 338, 341, 341, 348, 356, 358, 368, 371, 372, 377, 381, 402, 410, 422, 425, 426, 430, 430, 440, 451, 525, 532, 536, 536, 540, 547, 550, 551, 555, 578, 584, 597, 602, 611, 630, 631, 784, 785], "A": [36, 36, 36, 36, 66, 66, 87, 87, 87, 87, 99, 99, 102, 102, 112, 112, 112, 112, 126, 126, 126, 126, 128, 128, 146, 146, 146, 146, 165, 165, 176, 176, 176, 176, 202, 202, 245, 245, 245, 245, 257, 257, 263, 263, 263, 263, 273, 273, 273, 273, 324, 324, 326, 326, 326, 326, 330, 330, 354, 354, 395, 395, 395, 395, 415, 415, 430, 430, 430, 430, 434, 434, 540, 540, 540, 540, 542, 542, 566, 566, 566, 566, 601, 601, 601, 601, 647, 647, 798, 798]}, "dispersion_cm-1": {"(ζ, 0, 0)": {"ζ = 0": [0, 0, 0, 63, 63, 73, 73, 89, 92, 95, 101, 101, 101, 101, 104, 115, 115, 119, 119, 128, 128, 130, 130, 136, 136, 145, 151, 154, 154, 165, 165, 166, 186, 186, 208, 212, 220, 241, 241, 252, 252, 257, 257, 265, 265, 268, 268, 277, 277, 289, 306, 325, 325, 328, 328, 332, 333, 333, 334, 376, 394, 394, 395, 395, 399, 427, 429, 429, 429, 430, 430, 435, 533, 533, 533, 549, 549, 550, 563, 563, 566, 566, 597, 597, 606, 606, 645, 649, 797, 799], "ζ = 1/4*": [26, 51, 66, 72, 76, 78, 80, 90, 92, 97, 98, 99, 102, 105, 109, 110, 113, 119, 122, 125, 128, 130, 134, 138, 146, 147, 158, 159, 167, 168, 174, 179, 186, 194, 195, 198, 206, 223, 235, 236, 244, 253, 260, 261, 267, 271, 273, 278, 298, 310, 311, 325, 326, 333, 333, 342, 344, 345, 347, 369, 386, 388, 392, 405, 407, 423, 426, 426, 429, 430, 437, 442, 533, 534, 535, 538, 543, 549, 556, 560, 560, 570, 590, 598, 601, 604, 639, 644, 790, 792], "ζ = 1/2": [-59, -59, 78, 80, 80, 82, 88, 91, 96, 96, 97, 98, 99, 101, 105, 106, 118, 118, 119, 124, 124, 128, 130, 136, 143, 157, 162, 162, 163, 167, 172, 184, 186, 195, 201, 209, 219, 221, 225, 243, 245, 251, 264, 270, 272, 274, 277, 289, 295, 309, 316, 330, 338, 341, 341, 348, 356, 358, 368, 371, 372, 377, 381, 402, 410, 422, 425, 426, 430, 430, 440, 451, 525, 532, 536, 536, 540, 547, 550, 551, 555, 578, 584, 597, 602, 611, 630, 631, 784, 785]}, "(ζ, ζ, 0)": {"ζ = 0": [0, 0, 0, 63, 63, 73, 73, 89, 92, 95, 101, 101, 101, 101, 104, 115, 115, 119, 119, 128, 128, 130, 130, 136, 136, 145, 151, 154, 154, 165, 165, 166, 186, 186, 208, 212, 220, 241, 241, 252, 252, 257, 257, 265, 265, 268, 268, 277, 277, 289, 306, 325, 325, 328, 328, 332, 333, 333, 334, 376, 394, 394, 395, 395, 399, 427, 429, 429, 429, 430, 430, 435, 533, 533, 533, 549, 549, 550, 563, 563, 566, 566, 597, 597, 606, 606, 645, 649, 797, 799], "ζ = 1/3*": [54, 54, 77, 81, 81, 83, 83, 87, 87, 90, 94, 95, 96, 96, 100, 108, 108, 114, 125, 127, 127, 145, 145, 153, 161, 167, 168, 168, 171, 171, 178, 201, 201, 203, 203, 203, 212, 212, 213, 215, 239, 239, 266, 266, 268, 268, 285, 290, 314, 314, 325, 332, 333, 333, 338, 340, 344, 344, 367, 372, 372, 375, 399, 399, 413, 413, 425, 425, 428, 432, 446, 446, 522, 531, 531, 533, 543, 543, 555, 555, 559, 561, 599, 599, 600, 600, 630, 630, 782, 784], "ζ = 1/2": [-59, -59, 78, 80, 80, 82, 88, 91, 96, 96, 97, 98, 99, 101, 105, 106, 118, 118, 119, 124, 124, 128, 130, 136, 143, 157, 162, 162, 163, 167, 172, 184, 186, 195, 201, 209, 219, 221, 225, 243, 245, 251, 264, 270, 272, 274, 277, 289, 295, 309, 316, 330, 338, 341, 341, 348, 356, 358, 368, 371, 372, 377, 381, 402, 410, 422, 425, 426, 430, 430, 440, 451, 525, 532, 536, 536, 540, 547, 550, 551, 555, 578, 584, 597, 602, 611, 630, 631, 784, 785]}, "(0, 0, ζ)": {"ζ = 0": [0, 0, 0, 63, 63, 73, 73, 89, 92, 95, 101, 101, 101, 101, 104, 115, 115, 119, 119, 128, 128, 130, 130, 136, 136, 145, 151, 154, 154, 165, 165, 166, 186, 186, 208, 212, 220, 241, 241, 252, 252, 257, 257, 265, 265, 268, 268, 277, 277, 289, 306, 325, 325, 328, 328, 332, 333, 333, 334, 376, 394, 394, 395, 395, 399, 427, 429, 429, 429, 430, 430, 435, 533, 533, 533, 549, 549, 550, 563, 563, 566, 566, 597, 597, 606, 606, 645, 649, 797, 799], "ζ = 1/4*": [18, 18, 36, 53, 53, 79, 79, 84, 94, 94, 94, 97, 103, 107, 107, 113, 114, 114, 121, 127, 127, 128, 128, 138, 140, 140, 150, 152, 152, 169, 169, 183, 183, 183, 186, 215, 234, 242, 242, 249, 249, 259, 259, 265, 265, 269, 269, 276, 276, 278, 315, 326, 326, 327, 327, 330, 331, 332, 342, 368, 394, 394, 395, 395, 405, 422, 429, 429, 430, 430, 432, 434, 535, 535, 536, 546, 546, 548, 565, 565, 566, 566, 598, 598, 604, 604, 645, 648, 797, 799], "ζ = 1/2": [36, 36, 36, 36, 66, 66, 87, 87, 87, 87, 99, 99, 102, 102, 112, 112, 112, 112, 126, 126, 126, 126, 128, 128, 146, 146, 146, 146, 165, 165, 176, 176, 176, 176, 202, 202, 245, 245, 245, 245, 257, 257, 263, 263, 263, 263, 273, 273, 273, 273, 324, 324, 326, 326, 326, 326, 330, 330, 354, 354, 395, 395, 395, 395, 415, 415, 430, 430, 430, 430, 434, 434, 540, 540, 540, 540, 542, 542, 566, 566, 566, 566, 601, 601, 601, 601, 647, 647, 798, 798]}}, "density_of_states": {"bin_width_cm-1": 40, "percent_of_modes": [1, 4, 15, 10, 9, 6, 7, 4, 9, 5, 8, 2, 0, 9, 4, 4, 1, 0, 0, 2], "percent_imaginary": 0.5}, "mean_frequency_cm-1": null, "zero_point_energy_meV_per_atom": null, "vibrational_entropy_J_per_K_mol_atoms": null, "isochoric_heat_capacity_J_per_K_mol_atoms": null}, "ground_state": {"method": "r²SCAN", "program": "our DFT code", "energy_above_hull_meV_per_atom": 0, "magnetic_order": "ferromagnetic", "kind_of_order_is_decided_in_this_method": false}, "notes_on_the_results": {"notes": ["There are imaginary modes at 2 of the 4 wavevectors that were calculated. The lowest calculated mode is 61i cm⁻¹ at L. It has 62% of its kinetic energy on O and 38% on Ba, and moves the atoms mostly perpendicular to c. O moves furthest. So in r²SCAN the crystal would distort at 0 K, but that functional can invent such a mode in a magnetic metal. In our test it gave a stable ferromagnet (hcp Co) a mode of about 250i cm⁻¹ in two codes, where PBEsol has a real one at 266 cm⁻¹.", "The sums over the modes don't count as values, since they need every mode to be real. With every imaginary mode, which is 0.5% of all, taken as a real one of the same size, the sums over the zone give a mean frequency of 302 cm⁻¹, a zero-point energy of 56.2 meV per atom, and at 298 K an entropy of 23.7 and a heat capacity of 20.3 J/(K·mol of atoms). The lowest gap in the spectrum runs from 451 to 522 cm⁻¹.", "It's calculated as a metal, without LO–TO splitting, so if the real crystal has a gap, the top of each band of modes may be too low.", "The forces are those of its calculated ferromagnetic order at 0 K.", "The remaining notes are on the crystal's structure and ground state.", "The magnetic order is undecided, since the lowest states are too close to rank with confidence.", "The Ru ions lie on a symmetry axis and, by a rough count from the net moment, may have their d level partly filled, and no run started from a Jahn–Teller distortion that alternates from ion to ion. So r²SCAN could have missed a gap that needs such a distortion, or an order of the orbitals or charges."]}, "run_times": {"this_property": ["Our DFT code, r²SCAN single point, 51 runs (spin-polarised): from 29 s (30 atoms, 192 k-points) to 7.2 min (60 atoms, 96 k-points) on 16 vCPUs, summing to 3.7 h.", "Our DFT code, r²SCAN single point, 29 runs (60 atoms, 200 k-points, spin-polarised): 4.0 to 7.5 min each on 32 vCPUs (AMD EPYC), summing to 2.9 h.", "phonopy, phonon spectrum and thermal properties from given force constants (30 atoms): 4 s on 4 vCPUs (AMD EPYC).", "phonopy, phonon density of states from given force constants (30 atoms): 3 s on 4 vCPUs (AMD EPYC).", "phonopy, phonon dispersion from given force constants (30 atoms): 2 s on 4 vCPUs (AMD EPYC).", "Together these used 152 vCPU-hours."]}}